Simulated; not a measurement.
{"series": "Adsorption of O3 on monoclinic ZrO₂(-111)", "what_changes": "how the surface is ended", "about": "These values are gathered from the members' own records, and the series may have further members that aren't given here. A pair of members is compared in the methods that have both. The methods disagree on it if two put it in opposite orders, each by more than any stated margin, and it's otherwise too close to tell if one is within that margin. Signs are counted likewise. A percentage is null where the mean size is within the margin. Agreement between methods doesn't show that they're right.", "quantities": [{"quantity": "adsorption energy, in eV", "methods_and_checks": ["Plane-wave PAW DFT, with one adsorbate in a periodic slab's cell. A learned potential proposed the poses, r²SCAN+rVV10 relaxed the best, and the other functionals took its lowest structure, which they relaxed again on metals and left as it was elsewhere, so another form may be lower in them. Each value is for the lowest structure found in which the adsorbate stays whole, counted from the clean slab and the free adsorbate, and is negative for binding. A member that reacted in every start, or in effect in its lowest structure, is missing. Reactions weren't searched for and no barrier was calculated, so a member with no remark on a lower product may be only metastable too. Members can also differ in their cell, as each one's coverage shows, and unlike surfaces in their slab's thickness and in how fully they're ended."], "members": [{"member": "bare monoclinic ZrO₂(-111)", "note": "0.8 per nm²; O bonded to the surface's Zr at 2.25 Å", "r²SCAN+rVV10": -1.21, "rev-vdW-DF2": -0.87, "RPBE-D3": -0.24, "HSE06-D3": -1.01, "ωB97M-V": -1.41}, {"member": "fluorinated monoclinic ZrO₂(-111), with 18.0 F per nm²", "note": "0.8 per nm²; O bonded to the surface's Zr at 2.63 Å; counted from a metastable form of the clean slab; its class is unchecked against measurements", "r²SCAN+rVV10": -0.52, "rev-vdW-DF2": -0.33, "RPBE-D3": -0.07, "HSE06-D3": -0.32, "ωB97M-V": -0.47}, {"member": "hydroxylated monoclinic ZrO₂(-111), with 4.5 bridging OH per nm²", "note": "0.8 per nm²; O bonded to the surface's Zr at 2.43 Å, hydrogen-bonded; its class is unchecked against measurements", "r²SCAN+rVV10": -0.97, "rev-vdW-DF2": -0.71, "RPBE-D3": -0.26, "HSE06-D3": -0.61, "ωB97M-V": -0.62}, {"member": "hydroxylated monoclinic ZrO₂(-111), with 2.3 terminal OH, 2.3 bridging OH and 2.3 H₂O per nm²", "note": "0.8 per nm²; O bonded to the surface's Zr at 2.39 Å; its class is unchecked against measurements", "r²SCAN+rVV10": -0.86, "rev-vdW-DF2": -0.7, "RPBE-D3": -0.4, "HSE06-D3": -0.39, "ωB97M-V": -0.43}], "agreement": {"margin": 0.05, "all methods": {"on_each_member's_sign": {"agree": 4, "disagree": 0}, "on_each_pair's_order": {"agree": 2, "disagree": 2, "too_close_to_tell": 2}}, "rev-vdW-DF2 against r²SCAN+rVV10": {"on_each_member's_sign": {"agree": 4, "disagree": 0}, "on_each_pair's_order": {"agree": 5, "disagree": 0, "too_close_to_tell": 1}, "mean_difference": 0.237, "mean_absolute_difference_as_percent_of_the_mean_size": 26.7, "mean_absolute_difference_in_changes_between_members_as_percent_of_their_mean_size": 28.0}, "RPBE-D3 against r²SCAN+rVV10": {"on_each_member's_sign": {"agree": 4, "disagree": 0}, "on_each_pair's_order": {"agree": 3, "disagree": 2, "too_close_to_tell": 1}, "mean_difference": 0.647, "mean_absolute_difference_as_percent_of_the_mean_size": 72.8, "mean_absolute_difference_in_changes_between_members_as_percent_of_their_mean_size": 83.0}, "HSE06-D3 against r²SCAN+rVV10": {"on_each_member's_sign": {"agree": 4, "disagree": 0}, "on_each_pair's_order": {"agree": 6, "disagree": 0}, "mean_difference": 0.307, "mean_absolute_difference_as_percent_of_the_mean_size": 34.6, "mean_absolute_difference_in_changes_between_members_as_percent_of_their_mean_size": 44.5}, "ωB97M-V against r²SCAN+rVV10": {"on_each_member's_sign": {"agree": 4, "disagree": 0}, "on_each_pair's_order": {"agree": 5, "disagree": 0, "too_close_to_tell": 1}, "mean_difference": 0.158, "mean_absolute_difference_as_percent_of_the_mean_size": 28.9, "mean_absolute_difference_in_changes_between_members_as_percent_of_their_mean_size": 100.5}}}]}